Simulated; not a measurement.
{"title": "P dissolved in NiSi₂, between its sites and at its vacancies", "series": ["Light impurities in NiSi₂, at Ni vacancies", "Light impurities in NiSi₂, at Si vacancies", "Light impurities in NiSi₂, between the sites", "P in silicides, at vacancies", "P in silicides, between the sites"], "method": "Plane-wave PAW DFT in VASP 6.6.1, in a neutral periodic cell of the ideal crystal, of fixed size, with no spin–orbit coupling. The supercells have no spin, though PBEsol tested the guest's main structures for a moment. The learned potentials PET-MAD-S 1.6 and PET-OMat-S 1.0 proposed structures and shaped the optimiser's steps, and give none of the values. r²SCAN relaxed them with quicker settings: a coarse 2×2×2 k-mesh, a smearing of 0.2 eV, a cutoff of 400 eV, and softer PAW datasets, some with fewer semicore shells. Those also gave the guest's force constants, by central differences with the host held still. Its final energies are single points at 500 eV, with the recommended or harder datasets, on a 4×4×4 mesh in the coarse mesh's density (Harris's energy), extrapolated from a smearing of 0.1 eV to none. For those each structure was given any symmetry that it had within 0.1 Å, and stretched to those datasets' lattice, which was relaxed at 800 eV. r²SCAN+rVV10, PBEsol and RPBE gave single points at those structures on the coarse mesh, stretched to each one's own lattice (for r²SCAN+rVV10 only to first order, by the pressure), and take r²SCAN's correction for the mesh and its force constants. Each relaxed its own gases and elements.", "search": "Each potential relaxed the guest from starts all over the crystal and within 2.8 Å of each vacancy, and shook the lowest forms. Forms with a neighbour of another element in the vacancy, and the guest at that neighbour's site, were also sought. r²SCAN screened the unlike low ones by single points, and relaxed the likeliest. A lower form can be missed, and the guest meets no other defect or guest. Twenty random cases were searched again, harder and from another seed but with the same potentials. They gave no lower interstitial, and one trap that was 0.04 eV lower. ", "definitions": "A solution energy is that of putting one guest atom in the crystal, in the lowest form found, and is positive where that costs energy. It's static unless it has the zero-point energies, of the guest and the gas alone. At a vacancy the guest may take the empty site or lie beside it, and the removed atom joins its own pure element (face-centred cubic Ni; diamond-cubic Si), so those energies are lower in a crystal that is poor in that element, and the sites are not for one equilibrium. A binding energy is that gained when an interstitial guest meets a vacancy that is already there. A solubility is the guests per host atom in equilibrium with 1 bar of each named gas, for an ideal gas and guests that don't meet. Above about −2 it only says how far the guest's activity must fall for the solution to be dilute, and any compound that the guest forms with the host would cap it. Values at a temperature count the guest's own harmonic vibrations and its equivalent places, but not the host's vibrations, expansion, melting or changes of phase, which can be worth a decade or two. A relaxation volume is the defect's swelling of the crystal at a fixed shape: the rise in the cell's pressure times its volume, over the bulk modulus for an even scaling of the perfect crystal. A free crystal's can differ much where the crystal is anisotropic or its atoms shift under pressure, and a small one even in sign. The strain energy is roughly what the even swelling would release, and hasn't been taken off.", "known_errors": "We found no sound measurement for this sort of guest and host, so these values are unchecked. In tests, a still finer mesh moved solution and binding energies by up to 0.07 eV (6%) in eight cases, harder datasets at 600 eV by up to 0.04 eV (1%) in six, and a self-consistent density moved five solution energies by up to 0.03 eV (1%). Seventeen metals' vacancies were within 3% of a second program's. The fine mesh's own correction can be 0.6 eV (20 to 60%), so the other methods, which borrow it, aren't wholly independent. The cell's size wasn't tested. Relaxation volumes come from the coarse mesh, and were up to 12% off for five interstitials, and probably about 20% for copper's vacancy, though one doubtful test gave 50%.", "host": {"name": "NiSi₂", "structure": "fluorite", "space_group": "Fm-3m (225)", "r²SCAN lattice constants, Å": [5.385, 5.385, 5.385], "r²SCAN bulk modulus, under a uniform stretch with no relaxation, GPa": 159, "supercell": "192 sites, about 15 Å or more from their images", "formation energy, eV per atom": {"r²SCAN": -0.35, "r²SCAN+rVV10": -0.36, "PBEsol": -0.45, "RPBE": -0.31}, "r²SCAN mean Bader charges, e": {"Ni": -1.01, "Si": 0.51}}, "forms": {"as an interstitial": {"solution energy, eV": {"from P₂ gas": {"static": {"r²SCAN": 3.28, "r²SCAN+rVV10": 3.14, "PBEsol": 2.52, "RPBE": 2.86}, "with zero-point energies": {"r²SCAN": 3.33, "r²SCAN+rVV10": 3.18, "PBEsol": 2.56, "RPBE": 2.91}}, "from PH₃, leaving H₂": {"static": {"r²SCAN": 4.26, "r²SCAN+rVV10": 4.11, "PBEsol": 3.59, "RPBE": 3.67}, "with zero-point energies": {"r²SCAN": 4.08, "r²SCAN+rVV10": 3.94, "PBEsol": 3.43, "RPBE": 3.51}}}, "agreement": "r²SCAN, r²SCAN+rVV10, PBEsol and RPBE put the static solution energy from P₂ gas from 2.52 to 3.28 eV, a spread of 23% of r²SCAN's value.", "log₁₀ of the solubility in this form": {"under P₂": {"100 °C": {"r²SCAN": -48.7, "r²SCAN+rVV10": -46.7, "PBEsol": -38.2, "RPBE": -42.8}, "400 °C": {"r²SCAN": -28.7, "r²SCAN+rVV10": -27.6, "PBEsol": -22.8, "RPBE": -25.3}, "800 °C": {"r²SCAN": -19.3, "r²SCAN+rVV10": -18.6, "PBEsol": -15.6, "RPBE": -17.1}}, "under PH₃ and H₂": {"100 °C": {"r²SCAN": -55.0, "r²SCAN+rVV10": -53.1, "PBEsol": -45.9, "RPBE": -47.0}, "400 °C": {"r²SCAN": -29.7, "r²SCAN+rVV10": -28.7, "PBEsol": -24.6, "RPBE": -25.2}, "800 °C": {"r²SCAN": -17.8, "r²SCAN+rVV10": -17.2, "PBEsol": -14.6, "RPBE": -15.0}}}, "r²SCAN's lowest form": {"form": "The guest lies 1.66 Å from the nearest site, which is one of Si.", "guest's nearest atoms' distances, Å": {"Ni": [2.12, 2.75], "Si": [2.12, 2.12, 2.41, 2.41]}, "guest's Bader charge, e": -1.38, "guest's Bader volume, Å³": 16.8, "quanta of the guest's vibrations, meV": [36, 51, 52], "relaxation volume, Å³": 23.4, "strain energy of the fixed cell, eV": 0.11, "atoms around the guest (x y z from it, Å)": "Ni -0.75 0.00 1.98; Si 1.28 -1.69 0.03; Si 1.28 1.69 0.03; Si -1.91 1.42 0.39; Si -1.91 -1.42 0.39; Ni 2.48 0.00 -1.18; Si 0.95 -1.38 -2.41; Si 0.95 1.38 -2.41; Ni -0.45 -2.82 -1.04; Ni -0.45 2.82 -1.04; Si -1.77 -1.33 -2.29; Si -1.77 1.33 -2.29; Ni -3.21 0.00 -0.98; Si 0.85 1.33 3.03; Si 0.85 -1.33 3.03"}, "other low forms": [{"static energy over that form, eV": {"r²SCAN": 0.09, "r²SCAN+rVV10": 0.09, "PBEsol": 0.0, "RPBE": 0.01}, "in r²SCAN": {"form": "The guest lies 1.46 Å from the nearest site, which is one of Si. Site with no atom of its own within 0.7 Å: Si (1.5 Å from the guest). An atom of Si (2.1 Å from the guest) lies off the sites, or shares one.", "guest's nearest atoms' distances, Å": {"Si": [2.1, 2.22, 2.22, 2.64, 2.71], "Ni": [2.18, 2.68, 2.68]}, "guest's Bader charge, e": -1.45, "guest's Bader volume, Å³": 16.5, "quanta of the guest's vibrations, meV": [37, 39, 55], "relaxation volume, Å³": 22.3, "strain energy of the fixed cell, eV": 0.1, "atoms around the guest (x y z from it, Å)": "Si -0.12 -1.48 -1.48; Ni -2.06 0.51 0.51; Si -0.49 1.90 -1.04; Si -0.49 -1.04 1.90; Si -0.54 1.83 1.83; Ni 0.95 -2.48 0.38; Ni 0.95 0.38 -2.48; Si 2.30 -1.02 -1.02; Si 2.20 -0.98 1.73; Si 2.20 1.73 -0.98; Si 2.15 1.70 1.70; Ni 0.84 0.39 3.15; Ni 0.84 3.15 0.39; Si -3.17 -0.95 -0.95"}}, {"static energy over that form, eV": {"r²SCAN": 0.08, "r²SCAN+rVV10": 0.13, "PBEsol": 0.22, "RPBE": 0.03}, "in r²SCAN": {"form": "The guest lies 0.76 Å from the nearest site, which is one of Ni. Site with no atom of its own within 0.7 Å: Ni (0.8 Å from the guest). An atom of Ni (2.0 Å from the guest) lies off the sites, or shares one.", "guest's nearest atoms' distances, Å": {"Ni": [2.04], "Si": [2.28, 2.28, 2.28, 2.28]}, "guest's Bader charge, e": -1.18, "guest's Bader volume, Å³": 17.8, "quanta of the guest's vibrations, meV": [40, 40, 53], "relaxation volume, Å³": 28.7, "strain energy of the fixed cell, eV": 0.16, "atoms around the guest (x y z from it, Å)": "Ni 2.04 0.00 0.00; Si -0.78 1.51 -1.51; Si -0.78 -1.51 1.51; Si -0.78 -1.51 -1.51; Si -0.78 1.51 1.51; Si 2.23 -1.53 -1.53; Si 2.23 1.53 1.53; Si 2.23 1.53 -1.53; Si 2.23 -1.53 1.53; Ni -2.01 0.00 -2.79; Ni -2.01 2.79 0.00; Ni -2.01 -2.79 0.00; Ni -2.01 0.00 2.79"}}]}, "at the Ni vacancy": {"lone vacancy's formation energy, eV": {"r²SCAN": 2.5, "r²SCAN+rVV10": 2.49, "PBEsol": 2.39, "RPBE": 2.21}, "solution energy, with the making of the vacancy, eV": {"from P₂ gas": {"static": {"r²SCAN": 2.7, "r²SCAN+rVV10": 2.54, "PBEsol": 2.07, "RPBE": 2.34}, "with zero-point energies": {"r²SCAN": 2.72, "r²SCAN+rVV10": 2.56, "PBEsol": 2.09, "RPBE": 2.37}}, "from PH₃, leaving H₂": {"static": {"r²SCAN": 3.67, "r²SCAN+rVV10": 3.51, "PBEsol": 3.14, "RPBE": 3.15}, "with zero-point energies": {"r²SCAN": 3.48, "r²SCAN+rVV10": 3.32, "PBEsol": 2.95, "RPBE": 2.97}}}, "binding energy, eV": {"static": {"r²SCAN": 3.09, "r²SCAN+rVV10": 3.09, "PBEsol": 2.85, "RPBE": 2.73}, "with zero-point energies": {"r²SCAN": 3.1, "r²SCAN+rVV10": 3.11, "PBEsol": 2.87, "RPBE": 2.75}}, "agreement": "r²SCAN, r²SCAN+rVV10, PBEsol and RPBE put the static binding energy from 2.73 to 3.09 eV, a spread of 12% of r²SCAN's value.", "log₁₀ of the vacancies per host atom that would trap half of the guests": {"100 °C": {"r²SCAN": -42.1, "r²SCAN+rVV10": -42.2, "PBEsol": -38.6, "RPBE": -37.0}, "400 °C": {"r²SCAN": -23.4, "r²SCAN+rVV10": -23.4, "PBEsol": -21.4, "RPBE": -20.5}, "800 °C": {"r²SCAN": -14.7, "r²SCAN+rVV10": -14.7, "PBEsol": -13.4, "RPBE": -12.9}}, "in r²SCAN": {"form": "The guest is on a site of Si, 0.19 Å from its centre. An atom of Si (2.4 Å from the guest) stands on a site of Ni.", "guest's nearest atoms' distances, Å": {"Ni": [2.3, 2.3, 2.3], "Si": [2.43, 2.64, 2.64, 2.64, 2.9, 2.9, 2.9]}, "guest's Bader charge, e": -0.48, "guest's Bader volume, Å³": 16.3, "quanta of the guest's vibrations, meV": [34, 34, 34], "relaxation volume, Å³": 11.7, "strain energy of the fixed cell, eV": 0.03, "atoms around the guest (x y z from it, Å)": "Ni -1.44 1.27 1.27; Ni 1.27 -1.44 1.27; Ni 1.27 1.27 -1.44; Si -1.40 -1.40 -1.40; Si 2.63 -0.10 -0.10; Si -0.10 2.63 -0.10; Si -0.10 -0.10 2.63; Si -0.04 -0.04 -2.89; Si -0.04 -2.89 -0.04; Si -2.89 -0.04 -0.04"}}, "at the Si vacancy": {"lone vacancy's formation energy, eV": {"r²SCAN+rVV10": 0.32, "PBEsol": 0.8, "RPBE": 0.68}, "solution energy, with the making of the vacancy, eV": {"from P₂ gas": {"static": {"r²SCAN": -0.33, "r²SCAN+rVV10": -0.48, "PBEsol": -0.61, "RPBE": -0.15}, "with zero-point energies": {"r²SCAN": -0.31, "r²SCAN+rVV10": -0.46, "PBEsol": -0.58, "RPBE": -0.13}}, "from PH₃, leaving H₂": {"static": {"r²SCAN": 0.64, "r²SCAN+rVV10": 0.49, "PBEsol": 0.46, "RPBE": 0.65}, "with zero-point energies": {"r²SCAN": 0.45, "r²SCAN+rVV10": 0.3, "PBEsol": 0.28, "RPBE": 0.47}}}, "binding energy, eV": {"static": {"r²SCAN": 3.86, "r²SCAN+rVV10": 3.94, "PBEsol": 3.94, "RPBE": 3.7}, "with zero-point energies": {"r²SCAN": 3.88, "r²SCAN+rVV10": 3.96, "PBEsol": 3.95, "RPBE": 3.71}}, "log₁₀ of the vacancies per host atom that would trap half of the guests": {"100 °C": {"r²SCAN": -51.7, "r²SCAN+rVV10": -52.8, "PBEsol": -52.4, "RPBE": -49.2}, "400 °C": {"r²SCAN": -28.3, "r²SCAN+rVV10": -28.9, "PBEsol": -28.7, "RPBE": -26.9}, "800 °C": {"r²SCAN": -17.5, "r²SCAN+rVV10": -17.9, "PBEsol": -17.7, "RPBE": -16.5}}, "in r²SCAN": {"form": "The guest is on a site of Si, 0.0 Å from its centre.", "guest's nearest atoms' distances, Å": {"Ni": [2.34, 2.34, 2.34, 2.34], "Si": [2.73, 2.73, 2.73, 2.73, 2.73, 2.73]}, "guest's Bader charge, e": -0.32, "guest's Bader volume, Å³": 15.8, "quanta of the guest's vibrations, meV": [33, 33, 33], "relaxation volume, Å³": 2.2, "strain energy of the fixed cell, eV": 0.0, "atoms around the guest (x y z from it, Å)": "Ni -1.35 -1.35 -1.35; Ni -1.35 1.35 1.35; Ni 1.35 -1.35 1.35; Ni 1.35 1.35 -1.35; Si 2.73 0.00 0.00; Si 0.00 2.73 0.00; Si 0.00 0.00 -2.73; Si 0.00 0.00 2.73; Si 0.00 -2.73 0.00; Si -2.73 0.00 0.00"}}}, "run_times": ["a perfect crystal, relaxed in r²SCAN in VASP, 4 runs (1 to 3 atoms): 63 to 167 s each on 32 vCPUs (AMD EPYC, Intel Xeon).", "a perfect crystal, relaxed in PBEsol in VASP, 3 runs (1 to 3 atoms): 35 to 43 s each on 32 vCPUs (AMD EPYC, Intel Xeon).", "a perfect crystal, relaxed in RPBE in VASP, 3 runs (1 to 3 atoms): 33 to 74 s each on 32 vCPUs (AMD EPYC, Intel Xeon).", "a perfect crystal, relaxed in r²SCAN+rVV10 in VASP, 3 runs (1 to 3 atoms): 77 to 194 s each on 32 vCPUs (AMD EPYC, Intel Xeon).", "a reference gas, relaxed in r²SCAN in VASP, with its vibrations, 3 runs (2 to 4 atoms): 186 to 377 s each on 16 vCPUs (AMD EPYC).", "a reference gas, relaxed in PBEsol in VASP, with its vibrations, 3 runs (2 to 4 atoms): 65 to 195 s each on 16 vCPUs (AMD EPYC, Intel Xeon).", "a reference gas, relaxed in RPBE in VASP, with its vibrations, 3 runs (2 to 4 atoms): 90 to 153 s each on 16 vCPUs (AMD EPYC).", "a reference gas, relaxed in r²SCAN+rVV10 in VASP, with its vibrations, 3 runs (2 to 4 atoms): 446 to 859 s each on 16 vCPUs (AMD EPYC).", "single points in r²SCAN and r²SCAN+rVV10 in VASP, with Bader charges by critic2, and r²SCAN's levels on the fine mesh, 10 runs (191 to 193 atoms): 5,087 to 11,585 s each on 32 vCPUs (AMD EPYC, Intel Xeon).", "a PBEsol single point in VASP, on the coarse mesh, 10 runs (191 to 193 atoms): 1,522 to 3,153 s each on 16 vCPUs (AMD EPYC, Intel Xeon).", "a RPBE single point in VASP, on the coarse mesh, 10 runs (191 to 193 atoms): 2,070 to 4,806 s each on 16 vCPUs (AMD EPYC, Intel Xeon).", "a search with a learned potential, with no result as it ran out of memory, 4 runs: 46 to 389 s each on 8 vCPUs (AMD EPYC, Intel Xeon).", "a search for forms and paths with the learned potential PET-MAD-S 1.6, which only proposes structures (193 atoms): 2,332 s on 32 vCPUs (AMD EPYC).", "a search for forms and paths with the learned potential PET-OMat-S 1.0, which only proposes structures (193 atoms): 1,262 s on 8 vCPUs (AMD EPYC).", "the choice of the next runs, with any further paths from the learned potential PET-MAD-S 1.6, 13 runs: 4 to 501 s each on 4 vCPUs (AMD EPYC).", "a r²SCAN single point in VASP, to screen a proposed structure, 50 runs (191 to 193 atoms): 1,625 to 6,005 s each on 16 vCPUs (AMD EPYC, Intel Xeon).", "a r²SCAN relaxation in VASP, with the guest's force constants, 8 runs (192 to 193 atoms): 5,880 to 9,449 s each on 32 vCPUs (AMD EPYC, Intel Xeon).", "a r²SCAN search for a saddle in VASP, with the guest's force constants and a descent to its ends, 8 runs (193 atoms): 3,543 to 47,157 s each on 32 vCPUs (AMD EPYC, Intel Xeon).", "PBEsol single points in VASP, with and without spin, 4 runs (192 to 193 atoms): 4,795 to 6,779 s each on 16 vCPUs (AMD EPYC).", "a search with a learned potential, with no result as it ran out of memory, 2 runs: 79 to 99 s each on 4 vCPUs (AMD EPYC).", "a search for single sites' forms with the learned potential PET-MAD-S 1.6, which only proposes structures, 2 runs (191 atoms): 343 to 388 s each on 16 vCPUs (Intel Xeon).", "a search for single sites' forms with the learned potential PET-OMat-S 1.0, which only proposes structures, 2 runs (191 atoms): 324 to 372 s each on 4 vCPUs (AMD EPYC).", "a r²SCAN relaxation in VASP, 2 runs (191 atoms): 2,583 to 3,665 s each on 32 vCPUs (AMD EPYC, Intel Xeon).", "a search for the guest's forms at a vacancy with the learned potential PET-MAD-S 1.6, which only proposes structures, 3 runs (192 atoms): 191 to 452 s each on 32 vCPUs (AMD EPYC, Intel Xeon).", "a search for the guest's forms at a vacancy with the learned potential PET-OMat-S 1.0, which only proposes structures, 2 runs (192 atoms): 248 to 397 s each on 8 vCPUs (AMD EPYC).", "a search for the guest's forms at a vacancy with the learned potential PET-MAD-S 1.6, which only proposes structures (192 atoms): 396 s on 8 vCPUs (AMD EPYC)."]}